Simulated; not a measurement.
{"material": "I4/mcm SrS₂(112) on P6₃/mmc SrAgP(10-12)", "family": "junctions of semiconductors and insulators", "design": {"substrate": "SrAgP", "film": "SrS2", "fit": 1}, "method": "One abrupt interface between two stoichiometric slabs in vacuum, at 0 K, with the film strained to the substrate. Indices are on the axes of each space group's standard setting. Each crystal was relaxed beforehand in r²SCAN+rVV10 in VASP. The learned potential PET-MAD ranked its faces and endings, and with D3 chose the arrangement, and but for magnetic metals and some other magnets set the film's thinning and inner displacements and each slab's far face, which DFT holds as they are. r²SCAN+rVV10 in our DFT code (PAW, 480 eV, dipole correction) relaxed up to 6 Å on each side of the interface, and the same atoms of each slab alone, for up to three pairs of endings. The values are those of the pair with the highest work of separation less the cost of its two cuts, which is the potential's less what the bare slabs gain in DFT. Band edges are those of the unstrained bulk crystals in HSE06, plus any spin–orbit shift from r²SCAN in VASP, lined up by the atoms' potentials in each slab's middle, and followed to the interface along any field there.", "check_against_measurements": {"summary": "The valence offsets were compared with published measurements on 103 pairs, whatever face was measured, and the conduction offsets on 40, many of them derived from measured gaps. They were 0.91 and 0.93 eV off (root mean square). Half of the valence offsets were within 0.38 eV, but 19 missed by over 1 eV, and the worst by 3.9 eV. Sorted afterwards, those with a face that is said to be made neutral by a partly filled plane, or with a warning of a field, did no better than predicting no change, and those with a gap of over 6 eV were about 1.2 eV off. The work and the dipole are unchecked. About a fifth of the library was added after this comparison: most of its magnets, ordered alloys and semimetals, every crystal of over 24 atoms, and those with Pr, Nd or a noble gas.", "properties": {"valence offset": {"bar": "missed, with a mean error in a change of 0.92 eV, against a bar of 0.35 and 1.76 for predicting no change", "least_change_taken_as_resolved": "0.95 eV"}, "conduction offset": {"bar": "missed, with a mean error in a change of 0.70 eV, against a bar of 0.35 and 1.42 for predicting no change", "least_change_taken_as_resolved": "0.95 eV"}}}, "known_limit": "Our DFT code often warns that a k-mesh, which is shifted off Γ, lacks the crystal's symmetry. For 107 bulk crystals with that warning, the HSE06 gaps were within 0.1 eV of VASP's. Its effect on the slabs is untested.", "warnings": ["Nothing tests how far the two crystals would react in time, or whether this interface could be grown. Other faces, endings or oxygen contents can give very different values."], "substrate": {"formula": "SrAgP", "space_group": "P6_3/mmc", "lattice_lengths_A": [4.394, 4.394, 8.251], "face": "(10-12)", "cells_in_the_ending": 1, "outer_planes_before_relaxing": "AgP, Sr₂ at 0.5 Å, AgP at 0.9 Å, AgP at 2.8 Å", "on_the_relaxed_bare_face": "each element's outermost atom lies at a depth of 0.0 Å for Ag, 0.1 Å for P and 0.2 Å for Sr", "hse06_gap_eV": 0.94, "r2scan_rvv10_gap_without_spin_orbit_coupling_eV": 0.6, "spin_orbit_coupling_included": true, "bare_ionisation_energy_eV": 3.3, "bare_electron_affinity_eV": 2.36}, "film": {"formula": "SrS2", "space_group": "I4/mcm", "lattice_lengths_A": [6.103, 6.103, 7.635], "face": "(112)", "cells_in_the_ending": 1, "outer_planes_before_relaxing": "S, Sr₂S₂ at 0.7 Å, S at 1.4 Å, S at 2.9 Å", "on_the_relaxed_bare_face": "each element's outermost atom lies at a depth of 0.0 Å for S and 0.8 Å for Sr", "note": "The lattice lengths are the unstrained crystal's, and the bare levels the strained film's.", "hse06_gap_eV": 2.38, "r2scan_rvv10_gap_without_spin_orbit_coupling_eV": 1.68, "spin_orbit_coupling_included": true, "bare_ionisation_energy_eV": 4.4, "bare_electron_affinity_eV": 2.03}, "fit": "2 cells of SrS₂(112) on 2 of SrAgP(10-12), with [1-10] along [1-210], in 98.6 Å² and 180 atoms; the film is strained by +1.8% and −2.6% in the plane and +0.8% along its normal", "values": {"valence_offset_eV": -1.38, "conduction_offset_eV": 0.05, "work_of_separation_J_per_m2": 1.23, "shortest_distance_across_A": 2.85, "interface_dipole_eV": -0.28, "alignment": "between types I and II, as the two conduction edges are nearly level"}, "standard_errors": {}, "definitions": {"valence_offset_eV": "The film's valence edge less the substrate's.", "conduction_offset_eV": "The film's conduction edge less the substrate's.", "work_of_separation_J_per_m2": "The energy to part the interface into two relaxed slabs, with the film still strained.", "shortest_distance_across_A": "The shortest distance between an atom of the substrate and one of the film.", "interface_dipole_eV": "How far joining raises the film's levels against the substrate's, from where a common vacuum level puts them."}, "search": ["the learned potential PET-MAD, with D3's dispersion, relaxed 32 placings, and has a work of separation of 1.32 J/m² for this one", "SrAgP ends, before relaxing and in one cell of its face, in AgP, Sr₂ at 0.5 Å, AgP at 0.9 Å, AgP at 2.8 Å", "SrS₂ ends, before relaxing and in one cell of its face, in S, Sr₂S₂ at 0.7 Å, S at 1.4 Å, S at 2.9 Å"], "other_endings": [], "bonding": "shortest distance across 2.85 Å (S–Sr, the film's atom first); contacts within 1.17 times their covalent radii and 0.7 Å of both atoms' shortest: S–Sr 7.1 per nm² at 2.85–3.12 Å, Sr–P 4.1 per nm² at 2.96–3.39 Å, Sr–Ag 4.1 per nm² at 3.46–3.49 Å", "structure": {"cell_A": [[8.788, 0.0, 0.0], [0.0, 11.225, 0.0], [0.0, 0.0, 56.0]], "symbols": "Ag P Sr Sr Ag P Ag P Sr Sr Ag P Ag P Sr Sr Ag P Ag P Sr Sr Ag P Ag P Sr Sr Ag P Ag P Sr Sr Ag P Ag P Sr Sr Ag P Ag P Sr Sr Ag P Ag P Sr Sr Ag P Ag P Sr Sr Ag P Ag P Sr Sr Ag P Ag P Sr Sr Ag P Ag P Sr Sr Ag P Ag P Sr Sr Ag P Ag P Sr Sr Ag P Ag P Sr Sr Ag P S Sr Sr S S S S Sr Sr S S S S Sr Sr S S S S Sr Sr S S S S Sr Sr S S S S Sr Sr S S S S Sr Sr S S S S Sr Sr S S S S Sr Sr S S S S Sr Sr S S S S Sr Sr S S S S Sr Sr S S S S Sr Sr S S S S Sr Sr S S S", "substrate_atoms": 96, "positions_from_the_learned_potential_A": [[2.2, 1.33, 7.55], [4.4, 6.69, 7.57], [2.2, 4.59, 7.72], [4.39, 9.91, 7.96], [2.2, 7.66, 8.2], [0.0, 1.97, 8.2], [4.4, 3.76, 10.07], [2.2, 9.41, 10.15], [4.39, 6.97, 10.62], [2.2, 1.39, 10.68], [0.0, 10.21, 11.13], [2.2, 4.55, 11.1], [2.2, 6.31, 12.95], [4.39, 0.7, 12.95], [2.2, 9.55, 13.42], [4.39, 3.94, 13.42], [2.2, 1.56, 13.89], [0.0, 7.17, 13.89], [4.39, 8.89, 15.75], [2.2, 3.28, 15.75], [4.39, 0.91, 16.22], [2.2, 6.52, 16.22], [0.0, 4.14, 16.68], [2.2, 9.75, 16.68], [2.2, 0.25, 18.55], [4.39, 5.86, 18.55], [2.2, 3.49, 19.01], [4.39, 9.1, 19.01], [2.2, 6.72, 19.48], [0.0, 1.11, 19.48], [4.39, 2.83, 21.35], [2.2, 8.44, 21.35], [4.39, 6.07, 21.81], [2.2, 0.45, 21.81], [0.0, 9.3, 22.28], [2.2, 3.69, 22.28], [2.19, 5.38, 24.14], [4.39, 11.1, 24.1], [2.18, 8.62, 24.55], [4.39, 3.01, 24.59], [2.16, 0.59, 25.18], [8.79, 6.21, 25.06], [4.39, 7.97, 26.87], [2.2, 2.47, 27.02], [0.0, 11.04, 27.74], [2.22, 5.68, 27.39], [8.79, 3.05, 27.75], [2.2, 8.92, 27.51], [6.59, 1.33, 7.55], [0.0, 6.69, 7.57], [6.59, 4.59, 7.72], [8.79, 9.91, 7.96], [6.59, 7.66, 8.2], [4.4, 1.97, 8.2], [0.0, 3.76, 10.07], [6.59, 9.41, 10.15], [8.79, 6.97, 10.62], [6.59, 1.39, 10.68], [4.4, 10.21, 11.13], [6.59, 4.55, 11.1], [6.59, 6.31, 12.95], [8.79, 0.7, 12.95], [6.59, 9.55, 13.42], [8.79, 3.94, 13.42], [6.59, 1.56, 13.89], [4.39, 7.17, 13.89], [8.79, 8.89, 15.75], [6.59, 3.28, 15.75], [8.79, 0.91, 16.22], [6.59, 6.52, 16.22], [4.39, 4.14, 16.68], [6.59, 9.75, 16.68], [6.59, 0.25, 18.55], [8.79, 5.86, 18.55], [6.59, 3.49, 19.01], [8.79, 9.1, 19.01], [6.59, 6.72, 19.48], [4.39, 1.11, 19.48], [8.79, 2.83, 21.35], [6.59, 8.44, 21.35], [8.79, 6.07, 21.81], [6.59, 0.45, 21.81], [4.39, 9.3, 22.28], [6.59, 3.69, 22.28], [6.6, 5.37, 24.15], [8.79, 11.1, 24.09], [6.6, 8.62, 24.55], [8.78, 3.01, 24.58], [6.62, 0.59, 25.19], [4.39, 6.21, 25.01], [8.79, 7.97, 26.95], [6.58, 2.47, 27.03], [4.39, 11.04, 27.41], [6.56, 5.68, 27.39], [4.39, 3.08, 27.79], [6.58, 8.92, 27.51], [4.39, 2.44, 48.45], [6.53, 6.2, 47.6], [2.24, 6.2, 47.6], [7.72, 3.36, 47.71], [1.05, 3.36, 47.7], [4.39, 4.0, 47.03], [8.78, 5.74, 45.53], [2.17, 3.68, 44.82], [6.6, 3.67, 44.82], [3.33, 6.47, 44.8], [5.44, 6.47, 44.8], [8.78, 1.67, 44.08], [4.38, 3.28, 42.64], [6.58, 6.85, 41.94], [2.2, 6.87, 41.93], [7.73, 4.04, 41.93], [1.05, 4.06, 41.94], [4.4, 4.83, 41.22], [8.78, 6.42, 39.76], [2.19, 4.39, 39.05], [6.59, 4.4, 39.05], [3.33, 1.57, 39.05], [5.44, 1.6, 39.05], [0.0, 2.36, 38.34], [4.38, 3.96, 36.88], [6.58, 1.93, 36.17], [2.2, 1.94, 36.17], [7.73, 4.72, 36.17], [1.05, 4.75, 36.17], [4.4, 5.51, 35.46], [8.79, 1.56, 33.98], [2.2, 5.09, 33.3], [6.58, 5.09, 33.29], [3.34, 2.31, 33.29], [5.45, 2.31, 33.3], [0.0, 3.1, 32.54], [4.39, 4.66, 30.97], [6.61, 2.62, 30.45], [2.18, 2.62, 30.45], [7.72, 5.48, 30.21], [1.05, 5.48, 30.21], [4.39, 6.22, 29.53], [4.39, 8.05, 48.45], [6.53, 0.59, 47.6], [2.24, 0.59, 47.6], [7.72, 8.97, 47.71], [1.05, 8.97, 47.7], [4.39, 9.61, 47.03], [8.78, 0.13, 45.53], [2.17, 9.29, 44.82], [6.6, 9.29, 44.82], [3.33, 0.86, 44.8], [5.44, 0.86, 44.8], [8.78, 7.28, 44.08], [4.38, 8.89, 42.64], [6.58, 1.24, 41.94], [2.2, 1.25, 41.93], [7.73, 9.65, 41.93], [1.05, 9.68, 41.94], [4.4, 10.44, 41.22], [8.78, 0.81, 39.76], [2.19, 10.0, 39.05], [6.59, 10.01, 39.05], [3.33, 7.19, 39.05], [5.44, 7.21, 39.05], [0.0, 7.98, 38.34], [4.38, 9.57, 36.88], [6.58, 7.54, 36.17], [2.2, 7.55, 36.17], [7.73, 10.33, 36.17], [1.05, 10.36, 36.17], [4.4, 11.12, 35.46], [8.79, 7.1, 33.96], [2.18, 10.7, 33.36], [6.6, 10.7, 33.35], [3.33, 7.87, 33.29], [5.45, 7.87, 33.29], [8.79, 8.67, 32.54], [4.39, 10.27, 31.28], [6.55, 8.3, 30.45], [2.23, 8.3, 30.45], [7.73, 11.14, 30.52], [1.05, 11.14, 30.53], [4.4, 0.76, 30.07]], "relaxed_positions_A": [[2.2, 1.33, 7.55], [4.4, 6.69, 7.57], [2.2, 4.59, 7.72], [4.39, 9.91, 7.96], [2.2, 7.66, 8.2], [0.0, 1.97, 8.2], [4.4, 3.76, 10.07], [2.2, 9.41, 10.15], [4.39, 6.97, 10.62], [2.2, 1.39, 10.68], [0.0, 10.21, 11.13], [2.2, 4.55, 11.1], [2.2, 6.31, 12.95], [4.39, 0.7, 12.95], [2.2, 9.55, 13.42], [4.39, 3.94, 13.42], [2.2, 1.56, 13.89], [0.0, 7.17, 13.89], [4.39, 8.89, 15.75], [2.2, 3.28, 15.75], [4.39, 0.91, 16.22], [2.2, 6.52, 16.22], [0.0, 4.14, 16.68], [2.2, 9.75, 16.68], [2.2, 0.25, 18.55], [4.39, 5.86, 18.55], [2.2, 3.49, 19.01], [4.39, 9.1, 19.01], [2.2, 6.72, 19.48], [0.0, 1.11, 19.48], [4.39, 2.83, 21.35], [2.2, 8.44, 21.35], [4.39, 6.07, 21.81], [2.2, 0.45, 21.81], [0.0, 9.3, 22.28], [2.2, 3.69, 22.28], [2.19, 5.37, 24.15], [4.39, 11.09, 24.14], [2.19, 8.6, 24.57], [4.39, 3.0, 24.57], [2.17, 0.6, 25.2], [8.79, 6.17, 25.09], [4.39, 7.89, 26.91], [2.2, 2.44, 27.05], [-0.0, 10.99, 27.73], [2.22, 5.64, 27.39], [8.79, 3.0, 27.75], [2.2, 8.89, 27.55], [6.59, 1.33, 7.55], [0.0, 6.69, 7.57], [6.59, 4.59, 7.72], [8.79, 9.91, 7.96], [6.59, 7.66, 8.2], [4.4, 1.97, 8.2], [0.0, 3.76, 10.07], [6.59, 9.41, 10.15], [8.79, 6.97, 10.62], [6.59, 1.39, 10.68], [4.4, 10.21, 11.13], [6.59, 4.55, 11.1], [6.59, 6.31, 12.95], [8.79, 0.7, 12.95], [6.59, 9.55, 13.42], [8.79, 3.94, 13.42], [6.59, 1.56, 13.89], [4.39, 7.17, 13.89], [8.79, 8.89, 15.75], [6.59, 3.28, 15.75], [8.79, 0.91, 16.22], [6.59, 6.52, 16.22], [4.39, 4.14, 16.68], [6.59, 9.75, 16.68], [6.59, 0.25, 18.55], [8.79, 5.86, 18.55], [6.59, 3.49, 19.01], [8.79, 9.1, 19.01], [6.59, 6.72, 19.48], [4.39, 1.11, 19.48], [8.79, 2.83, 21.35], [6.59, 8.44, 21.35], [8.79, 6.07, 21.81], [6.59, 0.45, 21.81], [4.39, 9.3, 22.28], [6.59, 3.69, 22.28], [6.6, 5.37, 24.15], [8.79, 11.09, 24.13], [6.6, 8.6, 24.57], [8.79, 3.0, 24.55], [6.62, 0.6, 25.2], [4.39, 6.17, 25.04], [8.79, 7.91, 26.96], [6.59, 2.44, 27.05], [4.39, 10.97, 27.42], [6.56, 5.64, 27.39], [4.39, 2.99, 27.81], [6.59, 8.89, 27.55], [4.39, 2.44, 48.47], [6.53, 6.2, 47.63], [2.24, 6.21, 47.63], [7.72, 3.36, 47.73], [1.05, 3.36, 47.72], [4.39, 4.0, 47.05], [8.78, 5.75, 45.55], [2.17, 3.68, 44.84], [6.6, 3.68, 44.85], [3.33, 6.48, 44.82], [5.44, 6.47, 44.83], [8.78, 1.67, 44.11], [4.38, 3.28, 42.67], [6.58, 6.86, 41.96], [2.2, 6.87, 41.95], [7.73, 4.04, 41.95], [1.05, 4.07, 41.96], [4.4, 4.83, 41.25], [8.78, 6.43, 39.79], [2.19, 4.39, 39.08], [6.59, 4.4, 39.07], [3.33, 1.58, 39.07], [5.44, 1.6, 39.08], [0.0, 2.37, 38.36], [4.38, 3.96, 36.9], [6.58, 1.93, 36.2], [2.2, 1.94, 36.19], [7.73, 4.73, 36.19], [1.05, 4.75, 36.2], [4.4, 5.52, 35.48], [8.79, 1.56, 34.01], [2.2, 5.1, 33.29], [6.58, 5.1, 33.29], [3.34, 2.31, 33.33], [5.45, 2.31, 33.33], [-0.0, 3.1, 32.56], [4.39, 4.66, 31.03], [6.61, 2.61, 30.44], [2.18, 2.61, 30.44], [7.73, 5.47, 30.27], [1.06, 5.47, 30.27], [4.39, 6.21, 29.55], [4.39, 8.06, 48.47], [6.53, 0.59, 47.63], [2.24, 0.59, 47.63], [7.72, 8.98, 47.73], [1.05, 8.98, 47.72], [4.39, 9.61, 47.05], [8.78, 0.13, 45.55], [2.17, 9.29, 44.84], [6.6, 9.29, 44.85], [3.33, 0.86, 44.82], [5.44, 0.86, 44.83], [8.78, 7.28, 44.11], [4.38, 8.89, 42.67], [6.58, 1.24, 41.96], [2.2, 1.26, 41.95], [7.73, 9.65, 41.95], [1.05, 9.68, 41.96], [4.4, 10.44, 41.25], [8.78, 0.81, 39.79], [2.19, 10.01, 39.08], [6.59, 10.02, 39.07], [3.33, 7.19, 39.07], [5.44, 7.22, 39.08], [0.0, 7.98, 38.36], [4.38, 9.58, 36.9], [6.58, 7.54, 36.2], [2.2, 7.55, 36.19], [7.73, 10.34, 36.19], [1.05, 10.36, 36.2], [4.4, 11.13, 35.48], [8.79, 7.11, 34.0], [2.18, 10.71, 33.36], [6.6, 10.71, 33.36], [3.33, 7.88, 33.33], [5.45, 7.88, 33.33], [8.79, 8.67, 32.58], [4.39, 10.28, 31.31], [6.55, 8.29, 30.45], [2.24, 8.29, 30.44], [7.73, 11.14, 30.56], [1.05, 11.14, 30.56], [4.39, 0.76, 30.09]], "largest_force_eV_per_A": 0.056}, "run_times": ["structure search with the learned potential PET-MAD and D3 (180 atoms): 269 s on 16 vCPUs (AMD EPYC).", "r²SCAN+rVV10 potentials and edges of a bulk crystal in our DFT code, 2 runs (6 atoms): 4 to 5 s each on 16 vCPUs (AMD EPYC).", "HSE06 band edges of a bulk crystal in our DFT code, 2 runs (6 atoms): 10 to 20 s each on 16 vCPUs (AMD EPYC, Intel Xeon).", "r²SCAN+rVV10 relaxation of a slab in our DFT code, 3 runs (84 to 180 atoms): 75 to 776 s each on 16 vCPUs (AMD EPYC, Intel Xeon).", "r²SCAN+rVV10 single point of a slab in our DFT code, 3 runs (84 to 180 atoms): 80 to 289 s each on 16 vCPUs (AMD EPYC)."]}